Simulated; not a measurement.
{"material": "R-3 Y₆WO₁₂(11-20) on Fm-3m K₂O(111)", "family": "junctions of semiconductors and insulators", "design": {"substrate": "K2O", "film": "Y6WO12", "fit": 1}, "method": "One abrupt interface between two stoichiometric slabs in vacuum, at 0 K, with the film strained to the substrate. Indices are on the axes of each space group's standard setting. Each crystal was relaxed beforehand in r²SCAN+rVV10 in VASP. The learned potential PET-MAD ranked its faces and endings, and with D3 chose the arrangement, and but for magnetic metals and some other magnets set the film's thinning and inner displacements and each slab's far face, which DFT holds as they are. r²SCAN+rVV10 in our DFT code (PAW, 480 eV, dipole correction) relaxed up to 6 Å on each side of the interface, and the same atoms of each slab alone, for up to three pairs of endings. The values are those of the pair with the highest work of separation less the cost of its two cuts, which is the potential's less what the bare slabs gain in DFT. Band edges are those of the unstrained bulk crystals in HSE06, plus any spin–orbit shift from r²SCAN in VASP, lined up by the atoms' potentials in each slab's middle, and followed to the interface along any field there.", "check_against_measurements": {"summary": "The valence offsets were compared with published measurements on 103 pairs, whatever face was measured, and the conduction offsets on 40, many of them derived from measured gaps. They were 0.91 and 0.93 eV off (root mean square). Half of the valence offsets were within 0.38 eV, but 19 missed by over 1 eV, and the worst by 3.9 eV. Sorted afterwards, those with a face that is said to be made neutral by a partly filled plane, or with a warning of a field, did no better than predicting no change, and those with a gap of over 6 eV were about 1.2 eV off. The work and the dipole are unchecked. About a fifth of the library was added after this comparison: most of its magnets, ordered alloys and semimetals, every crystal of over 24 atoms, and those with Pr, Nd or a noble gas.", "properties": {"valence offset": {"bar": "missed, with a mean error in a change of 0.92 eV, against a bar of 0.35 and 1.76 for predicting no change", "least_change_taken_as_resolved": "0.95 eV"}, "conduction offset": {"bar": "missed, with a mean error in a change of 0.70 eV, against a bar of 0.35 and 1.42 for predicting no change", "least_change_taken_as_resolved": "0.95 eV"}}}, "known_limit": "Our DFT code often warns that a k-mesh, which is shifted off Γ, lacks the crystal's symmetry. For 107 bulk crystals with that warning, the HSE06 gaps were within 0.1 eV of VASP's. Its effect on the slabs is untested.", "warnings": ["Nothing tests how far the two crystals would react in time, or whether this interface could be grown. Other faces, endings or oxygen contents can give very different values."], "caution": "Some of these results are doubtful; see the notes after them.", "substrate": {"formula": "K2O", "space_group": "Fm-3m", "lattice_lengths_A": [6.331, 6.331, 6.331], "face": "(111)", "cells_in_the_ending": 1, "outer_planes_before_relaxing": "K, O at 0.9 Å, K at 1.8 Å", "on_the_relaxed_bare_face": "each element's outermost atom lies at a depth of 0.0 Å for K and 1.0 Å for O", "hse06_gap_eV": 3.22, "r2scan_rvv10_gap_without_spin_orbit_coupling_eV": 2.21, "spin_orbit_coupling_included": false, "bare_ionisation_energy_eV": 2.76, "bare_electron_affinity_eV": -0.46}, "film": {"formula": "Y6WO12", "space_group": "R-3", "lattice_lengths_A": [9.737, 9.737, 9.293], "face": "(11-20)", "cells_in_the_ending": 1, "outer_planes_before_relaxing": "YO, YO at 0.8 Å, O₂ at 1.1 Å, YO at 1.5 Å", "on_the_relaxed_bare_face": "each element's outermost atom lies at a depth of 0.0 Å for Y, 0.0 Å for O and 2.0 Å for W", "note": "The lattice lengths are the unstrained crystal's, and the bare levels the strained film's.", "hse06_gap_eV": 4.42, "r2scan_rvv10_gap_without_spin_orbit_coupling_eV": 3.46, "spin_orbit_coupling_included": true, "bare_ionisation_energy_eV": 4.95, "bare_electron_affinity_eV": 0.54}, "fit": "2 cells of Y₆WO₁₂(11-20) on 6 of K₂O(111), with [0001] along [10-1], in 104.2 Å² and 242 atoms; the film is strained by +4.8% and −4.9% in the plane and +0.0% along its normal", "values": {"valence_offset_eV": -1.68, "conduction_offset_eV": -0.48, "work_of_separation_J_per_m2": 1.18, "shortest_distance_across_A": 2.13, "interface_dipole_eV": 0.51, "alignment": "staggered (type II), with the lower conduction edge in Y₆WO₁₂ and the higher valence edge in K₂O"}, "standard_errors": {}, "definitions": {"valence_offset_eV": "The film's valence edge less the substrate's.", "conduction_offset_eV": "The film's conduction edge less the substrate's.", "work_of_separation_J_per_m2": "The energy to part the interface into two relaxed slabs, with the film still strained.", "shortest_distance_across_A": "The shortest distance between an atom of the substrate and one of the film.", "interface_dipole_eV": "How far joining raises the film's levels against the substrate's, from where a common vacuum level puts them."}, "search": ["the learned potential PET-MAD, with D3's dispersion, relaxed 32 placings, and has a work of separation of 1.26 J/m² for this one", "K₂O ends, before relaxing and in one cell of its face, in K, O at 0.9 Å, K at 1.8 Å", "Y₆WO₁₂ ends, before relaxing and in one cell of its face, in YO, YO at 0.8 Å, O₂ at 1.1 Å, YO at 1.5 Å"], "other_endings": [], "bonding": "shortest distance across 2.13 Å (Y–O, the film's atom first); contacts within 1.17 times their covalent radii and 0.7 Å of both atoms' shortest: Y–O 2.9 per nm² at 2.13–2.23 Å, O–K 15.4 per nm² at 2.45–3.05 Å, W–K 1.0 per nm² at 3.29 Å, Y–K 1.9 per nm² at 3.31–4.59 Å", "structure": {"cell_A": [[-8.954, 0.0, 0.0], [2.239, -11.632, 0.0], [0.0, 0.0, 50.4]], "symbols": "K O K K O K K O K K O K K O K K O K K O K K O K K O K K O K K O K K O K K O K K O K K O K K O K K O K K O K K O K K O K K O K K O K K O K K O K K O K K O K K O K K O K K O K K O K Y O O Y O O Y O O W O O Y O O Y O O Y Y O O Y O O Y O O W O O Y O O Y O O Y Y O O Y O O Y O O W O O Y O O Y O O Y Y O O Y O O Y O O W O O Y O O Y O O Y Y O O Y O O Y O O W O O Y O O Y O O Y Y O O Y O O Y O O W O O Y O O Y O O Y Y O O Y O O Y O O W O O Y O O Y O O Y Y O O Y O O Y O O W O O Y O O Y O O Y", "substrate_atoms": 90, "positions_from_the_learned_potential_A": [[-2.24, -6.47, 6.73], [-4.48, -5.18, 7.78], [-4.47, -7.76, 8.69], [-4.48, -5.17, 10.51], [-4.47, -7.76, 11.42], [-2.24, -6.46, 12.32], [-4.48, -7.75, 14.15], [-2.24, -6.46, 15.06], [-4.48, -5.17, 15.98], [-2.24, -6.46, 17.8], [-4.41, -5.15, 18.68], [-4.48, -7.59, 19.71], [-4.16, -4.91, 22.3], [-4.21, -7.64, 22.67], [-1.18, -6.6, 23.8], [-4.48, -2.59, 6.73], [-6.72, -1.3, 7.78], [-6.71, -3.88, 8.69], [-6.72, -1.3, 10.51], [-6.71, -3.88, 11.42], [-4.48, -2.58, 12.32], [-6.72, -3.88, 14.15], [-4.48, -2.58, 15.06], [-6.72, -1.29, 15.98], [-4.48, -2.58, 17.8], [-6.8, -1.3, 18.72], [-6.54, -3.91, 19.66], [-6.95, -1.33, 21.45], [-6.64, -3.91, 22.23], [-5.08, -2.0, 23.63], [-6.71, -6.47, 6.73], [0.0, -5.18, 7.78], [0.0, -7.76, 8.69], [-0.0, -5.17, 10.51], [0.0, -7.76, 11.42], [-6.72, -6.46, 12.32], [-0.0, -7.75, 14.15], [-6.72, -6.46, 15.06], [0.0, -5.17, 15.98], [-6.72, -6.46, 17.8], [-0.03, -5.13, 18.7], [0.06, -7.82, 19.53], [-0.04, -5.07, 21.26], [0.17, -7.78, 22.01], [-6.71, -6.5, 22.78], [0.0, -2.59, 6.73], [-2.24, -1.3, 7.78], [-2.24, -3.88, 8.69], [-2.24, -1.3, 10.51], [-2.24, -3.88, 11.42], [-0.0, -2.58, 12.32], [-2.24, -3.88, 14.15], [0.0, -2.58, 15.06], [-2.24, -1.29, 15.98], [0.0, -2.58, 17.8], [-2.23, -1.34, 18.71], [-2.31, -3.82, 19.57], [-2.33, -1.39, 22.07], [-2.02, -3.78, 23.25], [0.59, -3.96, 24.08], [0.0, -10.35, 6.73], [-2.24, -9.05, 7.78], [-4.47, -0.0, 8.69], [-2.24, -9.05, 10.51], [-4.47, -0.0, 11.42], [-0.0, -10.34, 12.32], [-4.48, -0.0, 14.15], [0.0, -10.34, 15.06], [-2.24, -9.05, 15.98], [0.0, -10.34, 17.8], [-2.27, -9.02, 18.66], [-4.48, -0.04, 19.65], [-2.31, -8.98, 21.39], [-2.4, -11.51, 22.17], [-0.21, -10.12, 23.22], [-4.48, -10.35, 6.73], [-6.72, -9.05, 7.78], [-8.95, -0.0, 8.69], [-6.72, -9.05, 10.51], [-8.95, -0.0, 11.42], [-4.48, -10.34, 12.32], [-0.0, -0.0, 14.15], [-4.48, -10.34, 15.06], [-6.72, -9.05, 15.98], [-4.48, -10.34, 17.8], [-6.64, -9.09, 18.79], [-0.12, -0.05, 19.62], [-6.46, -9.3, 21.69], [-0.05, -0.11, 22.89], [-4.13, -10.89, 24.01], [-3.37, -10.75, 43.67], [-6.83, -5.13, 43.61], [-5.42, -10.82, 42.92], [-6.36, -3.03, 42.88], [-2.97, -8.81, 43.0], [1.4, -9.24, 42.72], [-6.56, -7.06, 42.42], [0.12, -6.79, 42.6], [-4.47, -6.13, 42.03], [-3.35, -4.73, 41.66], [-5.58, -8.8, 41.08], [-1.18, -8.52, 40.82], [-3.43, -8.18, 40.87], [-2.44, -5.98, 40.44], [-7.02, -6.37, 40.48], [-5.9, -0.72, 40.15], [-4.28, -4.25, 39.99], [-3.12, -10.25, 39.71], [-6.49, -4.36, 39.41], [-6.27, -7.97, 39.04], [-4.04, -7.85, 38.75], [0.53, -7.91, 38.37], [-3.55, -5.7, 38.25], [-5.8, -5.88, 38.03], [-7.0, -0.48, 37.9], [-3.8, -9.83, 37.62], [-6.01, -9.56, 37.59], [-1.58, -9.12, 37.34], [-6.1, -1.76, 36.79], [0.58, -6.03, 36.24], [-3.95, -5.59, 35.99], [-6.16, -5.33, 35.96], [-5.18, -3.04, 35.69], [-4.15, -9.27, 35.55], [-6.4, -9.45, 35.33], [-1.53, -7.24, 35.21], [-5.91, -7.32, 34.83], [-3.7, -7.25, 34.58], [-3.46, -10.82, 34.13], [-6.84, -4.92, 33.88], [-5.62, -10.82, 33.5], [-6.35, -2.8, 33.38], [-3.0, -8.79, 33.16], [1.39, -9.2, 33.03], [-6.59, -6.92, 32.75], [0.15, -6.66, 32.72], [-4.38, -6.21, 32.47], [-3.3, -4.67, 31.92], [-5.58, -8.94, 31.37], [-1.15, -8.5, 31.13], [-3.36, -8.23, 31.09], [-2.39, -5.95, 30.82], [-6.95, -6.36, 30.68], [-5.84, -0.73, 30.46], [-4.33, -4.34, 30.35], [-3.15, -10.22, 29.95], [-6.46, -4.24, 29.63], [-6.17, -7.83, 29.32], [-4.0, -7.78, 29.02], [0.92, -7.85, 28.01], [-3.37, -5.71, 28.68], [-5.55, -5.74, 28.14], [-7.04, -0.5, 28.2], [-3.76, -9.8, 27.8], [-5.92, -9.6, 28.15], [-1.49, -9.22, 27.76], [-0.67, -7.45, 26.92], [0.1, -5.93, 26.19], [-4.11, -5.15, 25.09], [-5.96, -4.96, 26.22], [-4.91, -2.79, 26.1], [-4.62, -9.21, 25.79], [-6.77, -8.88, 26.26], [-2.3, -7.25, 26.11], [-6.25, -6.93, 25.28], [-4.16, -7.35, 24.78], [-0.01, -4.94, 43.67], [-1.24, -10.95, 43.61], [-2.07, -5.0, 42.92], [-0.77, -8.85, 42.88], [0.39, -3.0, 43.0], [-4.2, -3.42, 42.72], [-3.2, -1.24, 42.42], [-5.48, -0.97, 42.6], [-1.12, -0.32, 42.03], [-6.71, -10.55, 41.66], [-2.23, -2.98, 41.08], [-6.77, -2.7, 40.82], [-0.07, -2.36, 40.87], [-8.03, -0.17, 40.44], [-3.66, -0.56, 40.48], [-0.3, -6.53, 40.15], [1.32, -10.06, 39.99], [0.24, -4.43, 39.71], [-0.89, -10.17, 39.41], [-2.91, -2.15, 39.04], [-0.68, -2.03, 38.75], [-5.06, -2.09, 38.37], [2.04, -11.52, 38.25], [-2.44, -0.06, 38.03], [-1.41, -6.29, 37.9], [-0.44, -4.02, 37.62], [-2.65, -3.75, 37.59], [-7.18, -3.3, 37.34], [-0.5, -7.58, 36.79], [-5.02, -0.22, 36.24], [1.65, -11.41, 35.99], [-0.56, -11.14, 35.96], [0.41, -8.86, 35.69], [-0.79, -3.46, 35.55], [-3.04, -3.63, 35.33], [-7.13, -1.43, 35.21], [-2.55, -1.51, 34.83], [-0.34, -1.43, 34.58], [-0.1, -5.0, 34.13], [-1.24, -10.74, 33.88], [-2.27, -5.0, 33.5], [-0.76, -8.61, 33.38], [0.36, -2.97, 33.16], [-4.2, -3.38, 33.03], [-3.24, -1.11, 32.75], [-5.45, -0.84, 32.72], [-1.02, -0.39, 32.47], [-6.66, -10.49, 31.92], [-2.22, -3.13, 31.37], [-6.75, -2.68, 31.13], [-0.0, -2.42, 31.09], [-7.98, -0.14, 30.82], [-3.59, -0.55, 30.68], [-0.24, -6.54, 30.46], [1.27, -10.15, 30.35], [0.28, -4.4, 29.9], [-0.94, -10.22, 29.76], [-2.95, -2.14, 29.22], [-0.71, -2.02, 29.02], [-5.13, -2.1, 28.71], [2.04, -11.53, 28.59], [-2.46, -0.13, 28.27], [-1.24, -6.4, 28.42], [-0.38, -3.92, 27.77], [-2.61, -3.86, 27.75], [-7.11, -3.37, 27.5], [-6.08, -1.64, 27.01], [-5.06, -0.08, 26.61], [1.57, -11.01, 26.29], [-0.7, -10.99, 26.37], [-0.05, -8.73, 25.61], [-0.7, -2.9, 25.88], [-2.74, -3.32, 25.33], [-7.16, -1.44, 25.52], [-2.62, -1.0, 24.88], [-0.37, -0.95, 24.87]], "relaxed_positions_A": [[-2.24, -6.47, 6.73], [-4.48, -5.18, 7.78], [-4.47, -7.76, 8.69], [-4.48, -5.17, 10.51], [-4.47, -7.76, 11.42], [-2.24, -6.46, 12.32], [-4.48, -7.75, 14.15], [-2.24, -6.46, 15.06], [-4.48, -5.17, 15.98], [-2.24, -6.46, 17.8], [-4.42, -5.16, 18.67], [-4.47, -7.61, 19.71], [-4.15, -4.91, 22.27], [-4.2, -7.64, 22.68], [-1.2, -6.6, 23.79], [-4.48, -2.59, 6.73], [-6.72, -1.3, 7.78], [-6.71, -3.88, 8.69], [-6.72, -1.3, 10.51], [-6.71, -3.88, 11.42], [-4.48, -2.58, 12.32], [-6.72, -3.88, 14.15], [-4.48, -2.58, 15.06], [-6.72, -1.29, 15.98], [-4.48, -2.58, 17.8], [-6.8, -1.3, 18.72], [-6.55, -3.9, 19.65], [-6.95, -1.32, 21.44], [-6.62, -3.89, 22.24], [-5.08, -2.0, 23.64], [-6.71, -6.47, 6.73], [0.0, -5.18, 7.78], [0.0, -7.76, 8.69], [-0.0, -5.17, 10.51], [0.0, -7.76, 11.42], [-6.72, -6.46, 12.32], [0.0, -7.75, 14.15], [-6.72, -6.46, 15.06], [0.0, -5.17, 15.98], [-6.72, -6.46, 17.8], [-0.03, -5.12, 18.71], [0.05, -7.81, 19.53], [-0.04, -5.06, 21.26], [0.17, -7.78, 22.02], [-6.71, -6.5, 22.78], [0.0, -2.59, 6.73], [-2.24, -1.3, 7.78], [-2.24, -3.88, 8.69], [-2.24, -1.3, 10.51], [-2.24, -3.88, 11.42], [0.0, -2.58, 12.32], [-2.24, -3.88, 14.15], [0.0, -2.58, 15.06], [-2.24, -1.29, 15.98], [0.0, -2.58, 17.8], [-2.23, -1.33, 18.72], [-2.32, -3.82, 19.57], [-2.34, -1.39, 22.05], [-2.02, -3.76, 23.27], [0.57, -3.98, 24.08], [0.0, -10.35, 6.73], [-2.24, -9.05, 7.78], [-4.47, -0.0, 8.69], [-2.24, -9.05, 10.51], [-4.47, -0.0, 11.42], [0.0, -10.34, 12.32], [-4.48, 0.0, 14.15], [0.0, -10.34, 15.06], [-2.24, -9.05, 15.98], [0.0, -10.34, 17.8], [-2.27, -9.01, 18.67], [-4.49, -0.03, 19.63], [-2.31, -8.99, 21.39], [-2.38, -11.52, 22.17], [-0.18, -10.13, 23.2], [-4.48, -10.35, 6.73], [-6.72, -9.05, 7.78], [-8.95, -0.0, 8.69], [-6.72, -9.05, 10.51], [-8.95, -0.0, 11.42], [-4.48, -10.34, 12.32], [0.0, 0.0, 14.15], [-4.48, -10.34, 15.06], [-6.72, -9.05, 15.98], [-4.48, -10.34, 17.8], [-6.64, -9.1, 18.8], [-0.12, -0.05, 19.63], [-6.45, -9.3, 21.68], [-0.04, -0.11, 22.9], [-4.14, -10.89, 23.99], [-3.37, -10.76, 43.66], [-6.83, -5.14, 43.6], [-5.42, -10.82, 42.91], [-6.36, -3.04, 42.88], [-2.96, -8.82, 42.99], [1.41, -9.24, 42.71], [-6.56, -7.06, 42.42], [0.12, -6.79, 42.6], [-4.47, -6.14, 42.03], [-3.35, -4.74, 41.65], [-5.58, -8.81, 41.08], [-1.17, -8.53, 40.82], [-3.43, -8.19, 40.86], [-2.43, -5.99, 40.43], [-7.01, -6.38, 40.47], [-5.89, -0.72, 40.14], [-4.27, -4.26, 39.98], [-3.12, -10.26, 39.7], [-6.48, -4.37, 39.41], [-6.27, -7.98, 39.04], [-4.04, -7.85, 38.74], [0.54, -7.92, 38.36], [-3.55, -5.71, 38.25], [-5.79, -5.89, 38.03], [-7.0, -0.48, 37.89], [-3.79, -9.84, 37.61], [-6.0, -9.57, 37.58], [-1.57, -9.12, 37.34], [-6.09, -1.77, 36.79], [0.58, -6.04, 36.23], [-3.94, -5.6, 35.99], [-6.15, -5.33, 35.96], [-5.18, -3.05, 35.68], [-4.15, -9.28, 35.54], [-6.39, -9.46, 35.32], [-1.52, -7.25, 35.21], [-5.9, -7.33, 34.83], [-3.69, -7.25, 34.57], [-3.45, -10.82, 34.13], [-6.83, -4.93, 33.88], [-5.62, -10.83, 33.5], [-6.35, -2.8, 33.38], [-2.99, -8.79, 33.16], [1.4, -9.21, 33.02], [-6.59, -6.93, 32.75], [0.16, -6.66, 32.72], [-4.37, -6.22, 32.47], [-3.29, -4.68, 31.92], [-5.57, -8.95, 31.37], [-1.14, -8.51, 31.12], [-3.35, -8.24, 31.09], [-2.38, -5.96, 30.82], [-6.94, -6.37, 30.68], [-5.83, -0.73, 30.46], [-4.32, -4.34, 30.34], [-3.15, -10.23, 29.96], [-6.45, -4.23, 29.61], [-6.16, -7.83, 29.3], [-3.99, -7.79, 29.01], [0.93, -7.86, 28.01], [-3.36, -5.71, 28.67], [-5.55, -5.75, 28.13], [-7.02, -0.49, 28.21], [-3.76, -9.81, 27.79], [-5.92, -9.6, 28.14], [-1.48, -9.23, 27.76], [-0.67, -7.46, 26.92], [0.09, -5.94, 26.19], [-4.1, -5.16, 25.12], [-5.96, -4.96, 26.21], [-4.89, -2.78, 26.11], [-4.61, -9.21, 25.79], [-6.76, -8.89, 26.25], [-2.32, -7.26, 26.13], [-6.26, -6.93, 25.28], [-4.16, -7.34, 24.79], [-0.01, -4.94, 43.66], [-1.23, -10.96, 43.6], [-2.06, -5.01, 42.91], [-0.76, -8.86, 42.88], [0.39, -3.0, 42.99], [-4.19, -3.43, 42.71], [-3.2, -1.25, 42.42], [-5.47, -0.98, 42.6], [-1.11, -0.32, 42.03], [-6.7, -10.55, 41.65], [-2.22, -2.99, 41.08], [-6.77, -2.71, 40.82], [-0.07, -2.37, 40.86], [-8.03, -0.18, 40.43], [-3.65, -0.57, 40.47], [-0.29, -6.54, 40.14], [1.32, -10.07, 39.98], [0.24, -4.44, 39.7], [-0.88, -10.18, 39.41], [-2.91, -2.16, 39.04], [-0.68, -2.04, 38.74], [-5.06, -2.1, 38.36], [2.05, -11.53, 38.25], [-2.43, -0.07, 38.03], [-1.4, -6.3, 37.89], [-0.43, -4.02, 37.61], [-2.64, -3.75, 37.58], [-7.17, -3.31, 37.34], [-0.49, -7.59, 36.79], [-5.01, -0.23, 36.23], [1.65, -11.41, 35.99], [-0.56, -11.15, 35.96], [0.42, -8.87, 35.68], [-0.79, -3.46, 35.54], [-3.03, -3.64, 35.32], [-7.12, -1.44, 35.21], [-2.55, -1.52, 34.83], [-0.33, -1.44, 34.57], [-0.09, -5.01, 34.13], [-1.24, -10.74, 33.88], [-2.26, -5.01, 33.5], [-0.75, -8.62, 33.38], [0.36, -2.98, 33.16], [-4.2, -3.39, 33.02], [-3.23, -1.11, 32.75], [-5.44, -0.85, 32.72], [-1.01, -0.4, 32.47], [-6.65, -10.49, 31.92], [-2.21, -3.13, 31.37], [-6.74, -2.69, 31.12], [0.0, -2.43, 31.09], [-7.98, -0.14, 30.82], [-3.59, -0.56, 30.68], [-0.23, -6.55, 30.46], [1.27, -10.16, 30.34], [0.29, -4.4, 29.9], [-0.94, -10.22, 29.75], [-2.94, -2.15, 29.21], [-0.7, -2.03, 29.02], [-5.13, -2.12, 28.72], [2.05, -11.53, 28.58], [-2.46, -0.14, 28.26], [-1.23, -6.4, 28.43], [-0.38, -3.94, 27.77], [-2.61, -3.86, 27.75], [-7.11, -3.38, 27.5], [-6.07, -1.64, 27.01], [-5.05, -0.09, 26.62], [1.57, -11.02, 26.3], [-0.7, -10.98, 26.36], [-0.04, -8.73, 25.6], [-0.69, -2.91, 25.89], [-2.74, -3.33, 25.33], [-7.16, -1.44, 25.53], [-2.62, -1.01, 24.9], [-0.38, -0.97, 24.87]], "largest_force_eV_per_A": 0.009}, "notes_on_the_results": {"warnings": ["Alone, the slab of K₂O has states deep in its gap, as a face that isn't fully reconstructed does. Its bare levels, the dipole and the work may therefore be far from a real surface's, and so may the line-up where the crystals hardly bond.", "The joined cell has rearranged, moving an atom of K in K₂O by 1.7 Å and an atom of O in Y₆WO₁₂ by 1.2 Å, and another search could end elsewhere."]}, "run_times": ["structure search with the learned potential PET-MAD and D3 (242 atoms): 1,257 s on 16 vCPUs (AMD EPYC).", "r²SCAN+rVV10 potentials and edges of a bulk crystal in our DFT code, 2 runs (3 to 19 atoms): 6 to 8 s each on 16 vCPUs (AMD EPYC, Intel Xeon).", "HSE06 band edges of a bulk crystal in our DFT code (3 atoms): 5 s on 16 vCPUs (AMD EPYC).", "HSE06 band edges of a bulk crystal in our DFT code (19 atoms): 8 s on 60 vCPUs (AMD EPYC).", "r²SCAN+rVV10 relaxation of a slab in our DFT code, 3 runs (90 to 242 atoms): 74 to 1,236 s each on 16 vCPUs (AMD EPYC, Intel Xeon).", "r²SCAN+rVV10 single point of a slab in our DFT code, 3 runs (90 to 242 atoms): 31 to 468 s each on 16 vCPUs (AMD EPYC)."]}